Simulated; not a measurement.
{"formula": "ScMo6S8", "space_group": "P1", "property": "orbital make-up of the electronic states", "method": {"name": "r²SCAN, with Löwdin's projections of the states", "program": "our DFT code", "known_error": "In our tests on 61 crystals, our DFT code and VASP agreed within 0.05 eV on a centre and 1 point on a share nine times in ten, but another choice of orbitals often changes a share by 10 to 60% of itself, and typically moves a centre by 0.1 eV, or by 0.3 for an early metal's d and 0.7 for a metal's p."}, "notes": ["Our DFT code projects the states on free atoms' orbitals, made orthogonal by Löwdin's method, and our own script averages over energy, so counts and shares are approximate.", "A shell's centre is the mean energy of the middle 80% of its filled states, over all its element's atoms, and its marks are the means around their 10% and 90% points. Its count includes its share of the bonds, so a formally empty shell has one too.", "Energies are from the Fermi level, and states are counted down to −17 eV. A shell may have gaps between its marks, so its centre is a mean and needn't be a level. Weight in a distant band can pull a mark far out, and the centre too.", "Densities of states are of both spins, and are converged to about 5%, except beside narrow peaks and in dips. Those at the Fermi level are averaged over about 0.1 eV, so beside a steep edge they take in its tail.", "The rest of the states lies in shells that aren't named, such as most elements' outer s, or in no orbital, as between the atoms. Most metals' empty p shells aren't projected on, so their neighbours' counts and shares take in part of that weight.", "The d shell of Sc is wide enough to take in part of the neighbours' states, so its weight in the filled states and at the Fermi level can be too high."], "caution": "The crystal's structure or ground state is in some doubt; see the notes after the results.", "values": {"filled_shells": {"Sc 3d": {"electrons_per_atom": 1.6, "centre_eV": null, "lower_mark_eV": null, "upper_mark_eV": -0.6}, "Mo 4d": {"electrons_per_atom": 5.2, "centre_eV": -2.64, "lower_mark_eV": -7.0, "upper_mark_eV": -0.4}, "S 3p": {"electrons_per_atom": 4.5, "centre_eV": -3.94, "lower_mark_eV": -5.9, "upper_mark_eV": -1.6}}, "states_at_the_fermi_level_per_eV_per_atom": 0.51, "mean_states_per_eV_per_atom_in_ranges_from_the_fermi_level": {"−1.5 to 0 eV": 0.75, "−0.3 to 0 eV": 0.65, "0 to 0.3 eV": 0.22, "0 to 1.5 eV": 0.2}, "shares_at_the_fermi_level_percent": {"Mo 4d": 67, "S 3p": 26, "Sc 3d": 3, "the rest": 5}, "states_at_the_fermi_level_per_eV_per_atom_of_its_element": {"Sc 3d": 0.22, "Mo 4d": 0.85, "S 3p": 0.24}}, "structure": {"cell": {"a": 6.52, "b": 6.529, "c": 6.601, "alpha": 90.72, "beta": 96.55, "gamma": 95.71}, "sites": [["Sc", "1a", 0, 0, 0], ["Mo", "1a", 0.3768, 0.5394, 0.3105], ["Mo", "1a", 0.5535, 0.2193, 0.4597], ["Mo", "1a", 0.6063, 0.5797, 0.6779], ["Mo", "1a", 0.6907, 0.4073, 0.1355], ["Mo", "1a", 0.7394, 0.7634, 0.3541], ["Mo", "1a", 0.9227, 0.4473, 0.5042], ["S", "1a", 0.0153, 0.63, 0.1763], ["S", "1a", 0.2847, 0.3625, 0.6252], ["S", "1a", 0.3479, 0.2053, 0.1214], ["S", "1a", 0.4328, 0.8517, 0.5176], ["S", "1a", 0.5279, 0.7176, 0.0229], ["S", "1a", 0.7789, 0.2582, 0.7881], ["S", "1a", 0.8701, 0.1319, 0.3066], ["S", "1a", 0.9526, 0.7774, 0.6832]], "relaxed_in": "r²SCAN", "starting_structure": "a guess, made by putting other elements into another crystal's structure, and relaxing or resizing it with learned potentials"}, "ground_state": {"method": "r²SCAN", "program": "our DFT code", "energy_above_hull_meV_per_atom": 0, "magnetic_order": "none"}, "notes_on_the_results": {"notes": ["Part of Sc 3d lies far down, among the s bands, which pull its lower mark down to −9.3 eV, and can pull its centre too, which comes out at −3.38 eV, so neither is given as a value.", "Within 1.5 eV of the Fermi level the density of states, per eV and atom and averaged over about 0.1 eV, is highest (0.94) at −1.35 eV. It stays above half of that from −1.53 to −0.73 eV, which reaches beyond those 1.5 eV. Unaveraged, it is under 0.002, as in a gap or a very light band, from about +0.23 to +1.13 eV.", "The remaining notes are on the crystal's structure and ground state.", "Learned potentials relaxed some other structures of this formula and put them higher, and DFT didn't calculate them, so one may still be lower.", "The ground state's Fermi level lies about 0.2 eV below a gap of about 0.9 eV, with 1 hole between them for every 15 atoms."]}, "run_times": {"this_property": ["Our DFT code, r²SCAN single point with density of states (15 atoms, 6×6×6 k-mesh, 10×10×10 k-mesh for the density of states): 2.8 min on 16 vCPUs (AMD EPYC)."]}}